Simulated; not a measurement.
{"material": "Fm-3m Pd(110) on P4₂/mnm SnO₂(110)", "family": "metals on semiconductors and insulators", "design": {"substrate": "SnO2", "film": "Pd", "fit": 1}, "method": "One abrupt interface between two stoichiometric slabs in vacuum, at 0 K, with the film strained to the substrate. Indices are on the axes of each space group's standard setting. Each crystal was relaxed beforehand in r²SCAN+rVV10 in VASP. The learned potential PET-MAD ranked its faces and endings, and with D3 chose the arrangement, and but for magnetic metals and some other magnets set the film's thinning and inner displacements and each slab's far face, which DFT holds as they are. r²SCAN+rVV10 in our DFT code (PAW, 480 eV, dipole correction) relaxed up to 6 Å on each side of the interface, and the same atoms of each slab alone, for up to three pairs of endings. The values are those of the pair with the highest work of separation less the cost of its two cuts, which is the potential's less what the bare slabs gain in DFT. Band edges are those of the unstrained bulk crystals in HSE06, plus any spin–orbit shift from r²SCAN in VASP, lined up by the atoms' potentials in each slab's middle, and followed to the interface along any field there.", "check_against_measurements": {"summary": "The barriers were compared with published measurements on 249 pairs, whatever face was measured and with a pair's two barriers related by its measured gap, and were 0.45 eV off for electrons and 0.53 for holes (root mean square), with the largest misses on wide gaps. Their differences between two substrates under one metal beat predicting none, though for electrons only narrowly without the gaps of over 5 eV, but those between two metals on one substrate didn't: they were 0.44 eV off against 0.38, though 70% of those measured at 0.2 eV or more had the right sign. The works were compared with those of 62 pairs, mostly from liquid drops on ceramics or glass and then raised by 28% (the median by which the solid metals' calculated surface energies exceed their liquids' measured surface tensions), and were 0.76 J/m² too high on average, most of all on nitrides, SiC and diamond, and their differences were worse than predicting none (1.04 against 0.54 J/m²). The dipole is unchecked. Where two metals' barriers were calculated to differ by 0.65 eV or more, the measured difference was typically a third of that, so a ranking of metals is the calculation's, and may not hold in real contacts. The 25 electron barriers that were calculated at 0.6 eV or less, with 1.5 eV or more for holes, were 0.5 eV too low on average. About a fifth of the library was added after this comparison: most of its magnets, ordered alloys and semimetals, every crystal of over 24 atoms, and those with Pr, Nd or a noble gas. Eleven electron barriers with those metals, seven of them Cr's, were then 0.77 eV off, or 0.43 without Cr on BN, which was 2.2 eV too low. Three more were stopped unfinished.", "properties": {"electron barrier": {"bar": "missed, with an error in a change of substrate of 0.63 eV, against a bar of 0.40 and 1.31 for predicting no change", "least_change_taken_as_resolved": "0.65 eV"}, "hole barrier": {"bar": "missed, with an error in a change of substrate of 0.80 eV, against a bar of 0.40 and 1.71 for predicting no change", "least_change_taken_as_resolved": "0.8 eV"}}, "failed": {"a barrier's change between two metals on one substrate": "an error of 0.44 eV, against a bar of 0.40 and 0.38 for predicting no change", "work of separation": "an error in a change of 1.04 J/m², against a bar of 0.45 and 0.54 for predicting no change"}}, "known_limit": "Against measurements of liquid metals on crystals with a gap, this method's works of separation did worse than predicting no change. They are those of ideal, clean faces, and can be many times the measured ones, above all on diamond, SiC and nitrides.", "warnings": ["Nothing tests how far the two crystals would react in time, or whether this interface could be grown. Other faces, endings or oxygen contents can give very different values."], "caution": "Some of these results are doubtful; see the notes after them.", "substrate": {"formula": "SnO2", "space_group": "P4_2/mnm", "lattice_lengths_A": [4.752, 4.752, 3.205], "face": "(110)", "cells_in_the_ending": 1, "outer_planes_before_relaxing": "O, Sn₂O₂ at 1.3 Å, O at 2.6 Å", "on_the_relaxed_bare_face": "each element's outermost atom lies at a depth of 0.0 Å for O and 1.2 Å for Sn", "hse06_gap_eV": 2.85, "r2scan_rvv10_gap_without_spin_orbit_coupling_eV": 1.75, "spin_orbit_coupling_included": true, "bare_ionisation_energy_eV": 9.12, "bare_electron_affinity_eV": 6.27}, "film": {"formula": "Pd", "space_group": "Fm-3m", "lattice_lengths_A": [3.897, 3.897, 3.897], "face": "(110)", "cells_in_the_ending": 1, "outer_planes_before_relaxing": "Pd, Pd at 1.4 Å, Pd at 2.8 Å", "note": "The lattice lengths are the unstrained crystal's, and the bare levels the strained film's.", "bare_work_function_eV": 4.86}, "fit": "6 cells of Pd(110) on 3 of SnO₂(110), with [1-1-1] along [1-10], in 64.6 Å² and 162 atoms; the film is strained by +0.7% and −0.4% in the plane and +0.1% along its normal", "values": {"electron_barrier_eV": 0.02, "hole_barrier_eV": 2.83, "work_of_separation_J_per_m2": 1.66, "shortest_distance_across_A": 2.08, "interface_dipole_eV": -1.43}, "standard_errors": {"electron_barrier_eV": 0.2, "hole_barrier_eV": 0.2, "interface_dipole_eV": 0.2}, "definitions": {"electron_barrier_eV": "The substrate's conduction edge less the Fermi level.", "hole_barrier_eV": "The Fermi level less the substrate's valence edge.", "work_of_separation_J_per_m2": "The energy to part the interface into two relaxed slabs, with the film still strained.", "shortest_distance_across_A": "The shortest distance between an atom of the substrate and one of the film.", "interface_dipole_eV": "How far joining raises the film's levels against the substrate's, from where a common vacuum level puts them.", "standard_errors": "Rough allowances for tied endings, a field in a slab, charge in r²SCAN's bands or a semimetal's gap on the k-mesh. They aren't statistical, and leave out the method's own error."}, "search": ["the learned potential PET-MAD, with D3's dispersion, relaxed 32 placings, and has a work of separation of 1.55 J/m² for this one", "SnO₂ ends, before relaxing and in one cell of its face, in O, Sn₂O₂ at 1.3 Å, O at 2.6 Å"], "other_endings": [], "bonding": "shortest distance across 2.08 Å (Pd–O, the film's atom first); contacts within 1.17 times their covalent radii and 0.7 Å of both atoms' shortest: Pd–O 6.2 per nm² at 2.08–2.16 Å, Pd–Sn 3.1 per nm² at 2.68 Å", "structure": {"cell_A": [[0.0, 6.72, 0.0], [-9.614, 0.0, 0.0], [0.0, 0.0, 44.8]], "symbols": "O Sn Sn O O O O Sn Sn O O O O Sn Sn O O O O Sn Sn O O O O Sn Sn O O O O Sn Sn O O O O Sn Sn O O O O Sn Sn O O O O Sn Sn O O O O Sn Sn O O O O Sn Sn O O O O Sn Sn O O O O Sn Sn O O O O Sn Sn O O O O Sn Sn O O O O Sn Sn O O O O Sn Sn O O O O Sn Sn O O O Pd Pd Pd Pd Pd Pd Pd Pd Pd Pd Pd Pd Pd Pd Pd Pd Pd Pd Pd Pd Pd Pd Pd Pd Pd Pd Pd Pd Pd Pd Pd Pd Pd Pd Pd Pd Pd Pd Pd Pd Pd Pd Pd Pd Pd Pd Pd Pd Pd Pd Pd Pd Pd Pd", "substrate_atoms": 108, "positions_from_the_learned_potential_A": [[-6.41, 0.0, 6.5], [-6.41, 3.36, 7.94], [-4.81, 6.72, 7.67], [-4.81, 2.11, 7.68], [-4.81, 4.6, 7.67], [-6.41, 6.72, 9.12], [-6.41, 3.36, 9.93], [-6.41, 6.72, 11.16], [-4.81, 3.36, 11.25], [-4.81, 5.4, 11.21], [-4.81, 1.31, 11.21], [-6.41, 3.36, 12.51], [-6.41, 0.0, 13.26], [-6.41, 3.36, 14.56], [-4.81, 0.0, 14.56], [-4.81, 2.05, 14.56], [-4.81, 4.67, 14.56], [-6.41, 0.0, 15.87], [-6.41, 3.36, 16.62], [-6.41, 0.0, 17.92], [-4.81, 3.36, 17.92], [-4.81, 5.41, 17.92], [-4.81, 1.31, 17.92], [-6.41, 3.36, 19.23], [-6.41, 0.0, 19.98], [-6.41, 3.36, 21.25], [-4.82, 6.72, 21.25], [-4.81, 2.05, 21.3], [-4.81, 4.67, 21.29], [-6.39, 6.72, 22.65], [-6.39, 3.37, 23.3], [-6.4, 6.71, 24.72], [-4.81, 3.34, 24.61], [-4.75, 5.41, 24.71], [-4.75, 1.28, 24.74], [-6.42, 3.34, 25.88], [-3.21, 0.0, 6.5], [-3.21, 3.36, 7.94], [-1.6, 6.72, 7.67], [-1.6, 2.11, 7.68], [-1.6, 4.6, 7.67], [-3.2, 6.72, 9.12], [-3.21, 3.36, 9.93], [-3.2, 6.72, 11.16], [-1.6, 3.36, 11.25], [-1.6, 5.4, 11.21], [-1.6, 1.31, 11.21], [-3.2, 3.36, 12.51], [-3.2, 0.0, 13.26], [-3.2, 3.36, 14.56], [-1.6, 0.0, 14.56], [-1.6, 2.05, 14.56], [-1.6, 4.67, 14.56], [-3.2, 0.0, 15.87], [-3.2, 3.36, 16.62], [-3.2, 0.0, 17.92], [-1.6, 3.36, 17.92], [-1.6, 5.41, 17.92], [-1.6, 1.31, 17.92], [-3.2, 3.36, 19.23], [-3.2, 0.0, 19.98], [-3.21, 3.36, 21.26], [-1.59, 0.0, 21.25], [-1.6, 2.05, 21.3], [-1.6, 4.67, 21.3], [-3.21, 6.72, 22.53], [-3.2, 3.37, 23.33], [-3.2, 0.0, 24.51], [-1.59, 3.39, 24.61], [-1.66, 5.45, 24.75], [-1.66, 1.32, 24.7], [-3.2, 3.36, 25.92], [-0.0, 0.0, 6.5], [-0.0, 3.36, 7.94], [-8.01, 6.72, 7.67], [-8.01, 2.11, 7.68], [-8.01, 4.6, 7.67], [-9.61, 6.72, 9.12], [-0.0, 3.36, 9.93], [-0.0, 6.72, 11.16], [-8.01, 3.36, 11.25], [-8.01, 5.4, 11.21], [-8.01, 1.31, 11.21], [0.0, 3.36, 12.51], [0.0, 0.0, 13.26], [0.0, 3.36, 14.56], [-8.01, 0.0, 14.56], [-8.01, 2.05, 14.56], [-8.01, 4.67, 14.56], [0.0, 0.0, 15.87], [0.0, 3.36, 16.62], [0.0, 0.0, 17.92], [-8.01, 3.36, 17.92], [-8.01, 5.41, 17.92], [-8.01, 1.31, 17.92], [0.0, 3.36, 19.23], [0.0, 0.0, 19.98], [-0.0, 3.36, 21.25], [-8.01, 6.72, 21.32], [-8.01, 2.05, 21.31], [-8.01, 4.67, 21.31], [-0.02, 6.72, 22.65], [-0.01, 3.36, 23.3], [-0.0, 0.02, 24.72], [-8.01, 3.36, 24.57], [-8.02, 5.43, 24.7], [-8.01, 1.3, 24.69], [-9.6, 3.38, 25.88], [-0.81, 0.0, 38.3], [-0.01, 2.24, 37.03], [-0.81, 0.01, 35.62], [-0.01, 2.25, 34.25], [-0.81, 0.0, 32.91], [-0.02, 2.24, 31.54], [-0.8, 0.0, 30.14], [-0.01, 2.22, 28.79], [-0.74, 0.02, 27.32], [-5.62, 0.0, 38.3], [-4.82, 2.24, 37.03], [-5.62, 0.01, 35.62], [-4.82, 2.25, 34.25], [-5.62, 0.0, 32.91], [-4.83, 2.24, 31.55], [-5.63, 0.01, 30.14], [-4.81, 2.23, 28.81], [-5.69, 6.72, 27.33], [-2.41, 2.24, 38.3], [-1.61, 4.48, 37.03], [-2.41, 2.25, 35.62], [-1.61, 4.49, 34.25], [-2.42, 2.24, 32.91], [-1.61, 4.49, 31.54], [-2.42, 2.23, 30.19], [-1.62, 4.5, 28.81], [-2.43, 2.18, 27.53], [-7.22, 2.24, 38.3], [-6.42, 4.48, 37.03], [-7.22, 2.25, 35.62], [-6.42, 4.49, 34.25], [-7.22, 2.24, 32.91], [-6.42, 4.49, 31.54], [-7.23, 2.24, 30.18], [-6.42, 4.52, 28.79], [-7.16, 2.25, 27.51], [-4.01, 4.48, 38.3], [-3.21, 0.0, 37.03], [-4.02, 4.49, 35.62], [-3.22, 0.01, 34.25], [-4.02, 4.48, 32.91], [-3.22, 0.0, 31.53], [-4.02, 4.49, 30.19], [-3.22, 0.0, 28.77], [-4.02, 4.56, 27.53], [-8.82, 4.48, 38.3], [-8.02, 0.0, 37.03], [-8.82, 4.49, 35.62], [-8.02, 0.01, 34.25], [-8.83, 4.48, 32.91], [-8.03, 0.0, 31.52], [-8.82, 4.49, 30.18], [-8.03, 0.01, 28.72], [-8.88, 4.49, 27.51]], "relaxed_positions_A": [[-6.41, 0.0, 6.5], [-6.41, 3.36, 7.94], [-4.81, 6.72, 7.67], [-4.81, 2.11, 7.68], [-4.81, 4.6, 7.67], [-6.41, 6.72, 9.12], [-6.41, 3.36, 9.93], [-6.41, 6.72, 11.16], [-4.81, 3.36, 11.25], [-4.81, 5.4, 11.21], [-4.81, 1.31, 11.21], [-6.41, 3.36, 12.51], [-6.41, 0.0, 13.26], [-6.41, 3.36, 14.56], [-4.81, 0.0, 14.56], [-4.81, 2.05, 14.56], [-4.81, 4.67, 14.56], [-6.41, 0.0, 15.87], [-6.41, 3.36, 16.62], [-6.41, 0.0, 17.92], [-4.81, 3.36, 17.92], [-4.81, 5.41, 17.92], [-4.81, 1.31, 17.92], [-6.41, 3.36, 19.23], [-6.41, 0.0, 19.98], [-6.41, 3.36, 21.26], [-4.82, 6.72, 21.27], [-4.81, 2.05, 21.27], [-4.81, 4.67, 21.27], [-6.39, 6.72, 22.65], [-6.4, 3.36, 23.29], [-6.41, 6.7, 24.76], [-4.82, 3.33, 24.61], [-4.75, 5.4, 24.67], [-4.76, 1.29, 24.67], [-6.42, 3.34, 25.87], [-3.21, 0.0, 6.5], [-3.21, 3.36, 7.94], [-1.6, 6.72, 7.67], [-1.6, 2.11, 7.68], [-1.6, 4.6, 7.67], [-3.2, 6.72, 9.12], [-3.21, 3.36, 9.93], [-3.2, 6.72, 11.16], [-1.6, 3.36, 11.25], [-1.6, 5.4, 11.21], [-1.6, 1.31, 11.21], [-3.2, 3.36, 12.51], [-3.2, 0.0, 13.26], [-3.2, 3.36, 14.56], [-1.6, 0.0, 14.56], [-1.6, 2.05, 14.56], [-1.6, 4.67, 14.56], [-3.2, 0.0, 15.87], [-3.2, 3.36, 16.62], [-3.2, 0.0, 17.92], [-1.6, 3.36, 17.92], [-1.6, 5.41, 17.92], [-1.6, 1.31, 17.92], [-3.2, 3.36, 19.23], [-3.2, 0.0, 19.98], [-3.21, 3.36, 21.27], [-1.59, 0.0, 21.27], [-1.6, 2.05, 21.27], [-1.6, 4.67, 21.27], [-3.21, 6.72, 22.54], [-3.21, 3.36, 23.31], [-3.21, 0.0, 24.53], [-1.6, 3.39, 24.61], [-1.65, 5.44, 24.67], [-1.66, 1.32, 24.67], [-3.21, 3.36, 25.91], [-0.0, 0.0, 6.5], [-0.0, 3.36, 7.94], [-8.01, 6.72, 7.67], [-8.01, 2.11, 7.68], [-8.01, 4.6, 7.67], [-9.61, 6.72, 9.12], [-0.0, 3.36, 9.93], [-0.0, 6.72, 11.16], [-8.01, 3.36, 11.25], [-8.01, 5.4, 11.21], [-8.01, 1.31, 11.21], [0.0, 3.36, 12.51], [0.0, 0.0, 13.26], [0.0, 3.36, 14.56], [-8.01, 0.0, 14.56], [-8.01, 2.05, 14.56], [-8.01, 4.67, 14.56], [0.0, 0.0, 15.87], [0.0, 3.36, 16.62], [0.0, 0.0, 17.92], [-8.01, 3.36, 17.92], [-8.01, 5.41, 17.92], [-8.01, 1.31, 17.92], [0.0, 3.36, 19.23], [0.0, 0.0, 19.98], [-0.0, 3.36, 21.26], [-8.01, 6.72, 21.34], [-8.01, 2.05, 21.28], [-8.01, 4.67, 21.28], [-0.02, 6.72, 22.65], [-0.01, 3.36, 23.29], [-0.0, 0.02, 24.76], [-8.01, 3.36, 24.58], [-8.02, 5.42, 24.67], [-8.01, 1.31, 24.67], [-9.6, 3.38, 25.87], [-0.81, 0.01, 38.32], [-0.0, 2.25, 37.05], [-0.81, 0.01, 35.64], [-0.01, 2.25, 34.27], [-0.81, 0.01, 32.93], [-0.01, 2.24, 31.55], [-0.79, 0.01, 30.14], [-0.0, 2.22, 28.79], [-0.74, 0.02, 27.34], [-5.61, 0.01, 38.32], [-4.81, 2.25, 37.05], [-5.61, 0.01, 35.64], [-4.82, 2.25, 34.27], [-5.62, 0.01, 32.93], [-4.83, 2.23, 31.56], [-5.63, -0.0, 30.14], [-4.82, 2.23, 28.83], [-5.69, 6.71, 27.34], [-2.41, 2.25, 38.32], [-1.61, 4.49, 37.05], [-2.41, 2.25, 35.64], [-1.61, 4.49, 34.27], [-2.41, 2.25, 32.93], [-1.6, 4.5, 31.56], [-2.42, 2.23, 30.21], [-1.6, 4.5, 28.83], [-2.45, 2.21, 27.57], [-7.22, 2.25, 38.32], [-6.41, 4.49, 37.05], [-7.22, 2.25, 35.64], [-6.42, 4.49, 34.27], [-7.22, 2.25, 32.93], [-6.42, 4.49, 31.55], [-7.22, 2.24, 30.18], [-6.42, 4.51, 28.79], [-7.13, 2.27, 27.51], [-4.01, 4.49, 38.32], [-3.21, 0.01, 37.05], [-4.01, 4.49, 35.64], [-3.21, 0.01, 34.27], [-4.01, 4.49, 32.93], [-3.21, 0.0, 31.54], [-4.01, 4.5, 30.21], [-3.21, 0.0, 28.76], [-3.97, 4.52, 27.57], [-8.82, 4.49, 38.32], [-8.02, 0.01, 37.05], [-8.82, 4.49, 35.64], [-8.02, 0.01, 34.27], [-8.82, 4.49, 32.93], [-8.02, 0.0, 31.53], [-8.82, 4.49, 30.18], [-8.02, 0.0, 28.7], [-8.9, 4.45, 27.51]], "largest_force_eV_per_A": 0.043}, "notes_on_the_results": {"warnings": ["The Fermi level has reached r²SCAN's own conduction band, whose carriers hold it back, so the barriers are less sure. The edges are read just behind the relaxed atoms."]}, "run_times": ["structure search with the learned potential PET-MAD and D3 (162 atoms): 515 s on 16 vCPUs (AMD EPYC).", "r²SCAN+rVV10 potentials and edges of a bulk crystal in our DFT code (6 atoms): 6 s on 16 vCPUs (Intel Xeon).", "HSE06 band edges of a bulk crystal in our DFT code (6 atoms): 5 s on 16 vCPUs (AMD EPYC).", "r²SCAN+rVV10 relaxation of a slab in our DFT code, 3 runs (54 to 162 atoms): 38 to 658 s each on 16 vCPUs (AMD EPYC).", "r²SCAN+rVV10 single point of a slab in our DFT code (162 atoms): 410 s on 60 vCPUs (Intel Xeon).", "r²SCAN+rVV10 single point of a slab in our DFT code, 2 runs (54 to 108 atoms): 47 to 452 s each on 16 vCPUs (AMD EPYC)."]}